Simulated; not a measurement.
{"material": "Immm Nb₃B₄(001) on P4/nmm LaSF(001)", "family": "metals on semiconductors and insulators", "design": {"substrate": "LaSF", "film": "Nb3B4", "fit": 1}, "method": "One abrupt interface between two stoichiometric slabs in vacuum, at 0 K, with the film strained to the substrate. Indices are on the axes of each space group's standard setting. Each crystal was relaxed beforehand in r²SCAN+rVV10 in VASP. The learned potential PET-MAD ranked its faces and endings, and with D3 chose the arrangement, and but for magnetic metals and some other magnets set the film's thinning and inner displacements and each slab's far face, which DFT holds as they are. r²SCAN+rVV10 in our DFT code (PAW, 480 eV, dipole correction) relaxed up to 6 Å on each side of the interface, and the same atoms of each slab alone, for up to three pairs of endings. The values are those of the pair with the highest work of separation less the cost of its two cuts, which is the potential's less what the bare slabs gain in DFT. Band edges are those of the unstrained bulk crystals in HSE06, plus any spin–orbit shift from r²SCAN in VASP, lined up by the atoms' potentials in each slab's middle, and followed to the interface along any field there.", "check_against_measurements": {"summary": "The barriers were compared with published measurements on 249 pairs, whatever face was measured and with a pair's two barriers related by its measured gap, and were 0.45 eV off for electrons and 0.53 for holes (root mean square), with the largest misses on wide gaps. Their differences between two substrates under one metal beat predicting none, though for electrons only narrowly without the gaps of over 5 eV, but those between two metals on one substrate didn't: they were 0.44 eV off against 0.38, though 70% of those measured at 0.2 eV or more had the right sign. The works were compared with those of 62 pairs, mostly from liquid drops on ceramics or glass and then raised by 28% (the median by which the solid metals' calculated surface energies exceed their liquids' measured surface tensions), and were 0.76 J/m² too high on average, most of all on nitrides, SiC and diamond, and their differences were worse than predicting none (1.04 against 0.54 J/m²). The dipole is unchecked. Where two metals' barriers were calculated to differ by 0.65 eV or more, the measured difference was typically a third of that, so a ranking of metals is the calculation's, and may not hold in real contacts. The 25 electron barriers that were calculated at 0.6 eV or less, with 1.5 eV or more for holes, were 0.5 eV too low on average. About a fifth of the library was added after this comparison: most of its magnets, ordered alloys and semimetals, every crystal of over 24 atoms, and those with Pr, Nd or a noble gas. Eleven electron barriers with those metals, seven of them Cr's, were then 0.77 eV off, or 0.43 without Cr on BN, which was 2.2 eV too low. Three more were stopped unfinished.", "properties": {"electron barrier": {"bar": "missed, with an error in a change of substrate of 0.63 eV, against a bar of 0.40 and 1.31 for predicting no change", "least_change_taken_as_resolved": "0.65 eV"}, "hole barrier": {"bar": "missed, with an error in a change of substrate of 0.80 eV, against a bar of 0.40 and 1.71 for predicting no change", "least_change_taken_as_resolved": "0.8 eV"}}, "failed": {"a barrier's change between two metals on one substrate": "an error of 0.44 eV, against a bar of 0.40 and 0.38 for predicting no change", "work of separation": "an error in a change of 1.04 J/m², against a bar of 0.45 and 0.54 for predicting no change"}}, "known_limit": "Against measurements of liquid metals on crystals with a gap, this method's works of separation did worse than predicting no change. They are those of ideal, clean faces, and can be many times the measured ones, above all on diamond, SiC and nitrides.", "warnings": ["Nothing tests how far the two crystals would react in time, or whether this interface could be grown. Other faces, endings or oxygen contents can give very different values."], "caution": "Some of these results are doubtful; see the notes after them.", "substrate": {"formula": "LaSF", "space_group": "P4/nmm", "lattice_lengths_A": [4.039, 4.039, 6.932], "face": "(001)", "cells_in_the_ending": 1, "outer_planes_before_relaxing": "S, La at 0.8 Å, F₂ at 2.4 Å", "on_the_relaxed_bare_face": "each element's outermost atom lies at a depth of 0.0 Å for S, 0.9 Å for La and 2.5 Å for F", "hse06_gap_eV": 2.35, "r2scan_rvv10_gap_without_spin_orbit_coupling_eV": 1.82, "spin_orbit_coupling_included": true, "bare_ionisation_energy_eV": 7.01, "bare_electron_affinity_eV": 4.66}, "film": {"formula": "Nb3B4", "space_group": "Immm", "lattice_lengths_A": [3.141, 3.298, 14.069], "face": "(001)", "cells_in_the_ending": 1, "outer_planes_before_relaxing": "Nb, B at 0.7 Å, B at 1.7 Å, Nb at 2.6 Å", "on_the_relaxed_bare_face": "each element's outermost atom lies at a depth of 0.0 Å for Nb and 0.7 Å for B", "note": "The lattice lengths are the unstrained crystal's, and the bare levels the strained film's.", "bare_work_function_eV": 4.16}, "fit": "8 cells of Nb₃B₄(001) on 5 of LaSF(001), with [1-10] along [120], in 81.6 Å² and 202 atoms; the film is strained by +1.7% and −3.2% in the plane and +0.6% along its normal", "values": {"electron_barrier_eV": -0.15, "hole_barrier_eV": 2.5, "work_of_separation_J_per_m2": 1.96, "shortest_distance_across_A": 2.47, "interface_dipole_eV": -0.34}, "standard_errors": {"electron_barrier_eV": 0.2, "hole_barrier_eV": 0.2, "interface_dipole_eV": 0.2}, "definitions": {"electron_barrier_eV": "The substrate's conduction edge less the Fermi level.", "hole_barrier_eV": "The Fermi level less the substrate's valence edge.", "work_of_separation_J_per_m2": "The energy to part the interface into two relaxed slabs, with the film still strained.", "shortest_distance_across_A": "The shortest distance between an atom of the substrate and one of the film.", "interface_dipole_eV": "How far joining raises the film's levels against the substrate's, from where a common vacuum level puts them.", "standard_errors": "Rough allowances for tied endings, a field in a slab, charge in r²SCAN's bands or a semimetal's gap on the k-mesh. They aren't statistical, and leave out the method's own error."}, "search": ["the learned potential PET-MAD, with D3's dispersion, relaxed 32 placings, and has a work of separation of 2.02 J/m² for this one", "LaSF ends, before relaxing and in one cell of its face, in S, La at 0.8 Å, F₂ at 2.4 Å", "Nb₃B₄ ends, before relaxing and in one cell of its face, in Nb, B at 0.7 Å, B at 1.7 Å, Nb at 2.6 Å"], "other_endings": [], "bonding": "shortest distance across 2.47 Å (Nb–S, the film's atom first); contacts within 1.17 times their covalent radii and 0.7 Å of both atoms' shortest: Nb–S 14.7 per nm² at 2.47–2.89 Å, Nb–La 4.9 per nm² at 3.36–3.37 Å", "structure": {"cell_A": [[4.039, 8.077, 0.0], [-8.077, 4.039, 0.0], [0.0, 0.0, 48.0]], "symbols": "S La F F La S S La F F La S S La F F La S S La F F La S S La F F La S S La F F La S S La F F La S S La F F La S S La F F La S S La F F La S S La F F La S S La F F La S S La F F La S S La F F La S S La F F La S Nb B B Nb B B Nb Nb B B Nb B B Nb Nb B B Nb B B Nb Nb B B Nb B B Nb Nb B B Nb B B Nb Nb B B Nb B B Nb Nb B B Nb B B Nb Nb B B Nb B B Nb Nb B B Nb B B Nb Nb B B Nb B B Nb Nb B B Nb B B Nb Nb B B Nb B B Nb Nb B B Nb B B Nb Nb B B Nb B B Nb Nb B B Nb B B Nb Nb B B Nb B B Nb", "substrate_atoms": 90, "positions_from_the_learned_potential_A": [[-2.02, 4.04, 7.37], [-4.03, 6.05, 8.27], [-4.03, 4.03, 9.88], [-2.02, 6.05, 9.88], [-2.02, 4.04, 11.49], [-4.04, 6.06, 12.31], [-2.02, 4.04, 14.42], [-4.04, 6.06, 15.24], [-4.04, 4.04, 16.83], [-2.02, 6.06, 16.83], [-2.02, 4.04, 18.42], [-4.04, 6.06, 19.25], [-2.02, 4.04, 21.35], [-4.04, 6.07, 22.12], [-4.0, 4.0, 23.81], [-2.02, 6.06, 23.73], [-1.92, 4.01, 25.26], [-3.87, 5.88, 26.26], [-2.02, 8.08, 7.37], [-4.03, 10.09, 8.27], [-4.03, 8.07, 9.88], [-2.02, 10.09, 9.88], [-2.02, 8.08, 11.49], [-4.04, 10.1, 12.31], [-2.02, 8.08, 14.42], [-4.04, 10.1, 15.24], [-4.04, 8.08, 16.83], [-2.02, 10.1, 16.83], [-2.02, 8.08, 18.42], [-4.04, 10.1, 19.25], [-2.02, 8.08, 21.35], [-4.05, 10.09, 22.12], [-4.1, 8.07, 23.85], [-1.98, 10.13, 23.81], [-2.11, 8.1, 25.26], [-3.87, 10.27, 26.26], [-6.06, 4.04, 7.37], [0.0, 2.01, 8.27], [-4.03, 12.11, 9.88], [-6.06, 6.05, 9.88], [-6.06, 4.04, 11.49], [-0.0, 2.02, 12.31], [-6.06, 4.04, 14.42], [-0.0, 2.02, 15.24], [0.0, 0.0, 16.83], [-6.06, 6.06, 16.83], [-6.06, 4.04, 18.42], [-0.0, 2.02, 19.25], [-6.06, 4.04, 21.35], [0.01, 2.03, 22.12], [-4.03, 12.11, 23.73], [-6.05, 6.12, 23.85], [-6.03, 4.12, 25.25], [-0.17, 1.84, 26.26], [-6.06, 8.08, 7.37], [0.0, 6.05, 8.27], [0.01, 4.03, 9.88], [2.02, 6.05, 9.88], [-6.06, 8.08, 11.49], [0.0, 6.06, 12.31], [2.02, 4.04, 14.42], [0.0, 6.06, 15.24], [-0.0, 4.04, 16.83], [2.02, 6.06, 16.83], [2.02, 4.04, 18.42], [0.0, 6.06, 19.25], [2.02, 4.04, 21.35], [0.01, 6.04, 22.12], [0.07, 4.03, 23.85], [2.02, 5.99, 23.85], [-6.06, 8.08, 25.65], [-0.17, 6.24, 26.27], [2.02, 8.08, 7.37], [0.0, 10.09, 8.27], [0.01, 8.07, 9.88], [-2.02, 2.02, 9.88], [2.02, 8.08, 11.49], [0.0, 10.1, 12.31], [2.02, 8.08, 14.42], [0.0, 10.1, 15.24], [-0.0, 8.08, 16.83], [-2.02, 2.02, 16.83], [2.02, 8.08, 18.42], [0.0, 10.1, 19.25], [2.02, 8.08, 21.35], [0.0, 10.09, 22.1], [-0.03, 8.11, 23.81], [-2.05, 1.98, 23.8], [2.0, 7.99, 25.25], [-4.03, 2.02, 26.65], [-6.06, 8.07, 40.63], [-4.04, 7.06, 39.92], [-4.55, 8.58, 38.96], [-5.55, 6.56, 38.06], [-3.54, 5.55, 37.16], [-7.07, 6.05, 36.2], [-5.05, 5.04, 35.46], [-4.04, 7.06, 33.63], [-6.06, 8.07, 32.88], [-5.56, 6.56, 31.92], [0.51, 3.53, 31.01], [-5.56, 6.56, 30.11], [-5.1, 5.02, 29.2], [0.97, 2.01, 28.44], [-4.04, 12.11, 40.63], [-2.02, 11.1, 39.92], [-6.57, 4.54, 38.96], [-3.54, 10.59, 38.06], [-1.52, 9.59, 37.16], [-5.05, 10.09, 36.2], [-3.03, 9.08, 35.46], [-2.02, 11.1, 33.63], [-4.04, 12.11, 32.89], [-3.53, 10.59, 31.93], [2.53, 7.57, 31.01], [-3.53, 10.58, 30.12], [-3.0, 9.03, 29.2], [-5.01, 10.09, 28.44], [-5.05, 5.04, 40.63], [-3.03, 4.03, 39.92], [-3.54, 5.55, 38.96], [-4.54, 3.53, 38.06], [-2.53, 2.52, 37.16], [-2.02, 11.1, 36.2], [-0.0, 10.09, 35.46], [-3.03, 4.03, 33.63], [-5.05, 5.04, 32.89], [-4.55, 3.53, 31.93], [-6.57, 4.53, 31.01], [-4.55, 3.53, 30.12], [-0.0, 10.09, 29.3], [-2.02, 10.98, 28.37], [-2.02, 6.05, 40.63], [-0.0, 5.04, 39.92], [-0.51, 6.56, 38.96], [-1.52, 4.54, 38.06], [0.5, 3.53, 37.16], [-3.03, 4.03, 36.2], [-1.01, 3.02, 35.46], [-0.0, 5.04, 33.63], [-2.02, 6.05, 32.88], [-1.52, 4.54, 31.92], [-3.54, 5.55, 31.01], [-1.55, 4.54, 30.1], [-1.04, 3.07, 29.2], [-3.13, 4.04, 28.35], [-3.03, 9.08, 40.63], [-1.01, 8.07, 39.92], [-1.52, 9.59, 38.96], [-2.53, 7.57, 38.06], [-0.51, 6.56, 37.16], [-4.04, 7.06, 36.2], [-2.02, 6.05, 35.46], [-1.01, 8.07, 33.63], [-3.03, 9.08, 32.89], [-2.52, 7.56, 31.92], [-4.55, 8.57, 31.01], [-2.5, 7.56, 30.1], [-2.02, 6.05, 29.2], [-4.03, 7.02, 28.44], [-0.0, 10.09, 40.63], [2.02, 9.08, 39.92], [-2.53, 2.52, 38.96], [0.5, 8.58, 38.06], [2.52, 7.57, 37.16], [-1.01, 8.07, 36.2], [1.01, 7.06, 35.46], [2.02, 9.08, 33.63], [-0.0, 10.09, 32.89], [0.51, 8.57, 31.93], [-1.52, 9.58, 31.02], [0.51, 8.57, 30.12], [1.06, 7.08, 29.21], [-0.9, 8.06, 28.35], [-1.01, 3.02, 40.63], [-7.07, 6.05, 39.92], [0.5, 3.53, 38.96], [-0.51, 1.51, 38.06], [-6.57, 4.54, 37.16], [2.02, 9.08, 36.2], [-4.04, 12.11, 35.46], [-7.07, 6.05, 33.63], [-1.01, 3.02, 32.89], [-0.51, 1.51, 31.93], [-2.52, 2.52, 31.02], [-0.51, 1.52, 30.12], [-4.04, 12.11, 29.2], [-2.02, 1.12, 28.37], [1.01, 7.06, 40.63], [-5.05, 10.09, 39.92], [2.52, 7.57, 38.96], [1.51, 5.55, 38.06], [-4.55, 8.58, 37.16], [-0.0, 5.04, 36.2], [-6.06, 8.07, 35.46], [-5.05, 10.09, 33.63], [1.01, 7.06, 32.89], [1.52, 5.54, 31.92], [-0.5, 6.55, 31.01], [1.52, 5.54, 30.11], [-6.06, 8.07, 29.1], [-0.01, 5.09, 28.43]], "relaxed_positions_A": [[-2.02, 4.04, 7.37], [-4.03, 6.05, 8.27], [-4.03, 4.03, 9.88], [-2.02, 6.05, 9.88], [-2.02, 4.04, 11.49], [-4.04, 6.06, 12.31], [-2.02, 4.04, 14.42], [-4.04, 6.06, 15.24], [-4.04, 4.04, 16.83], [-2.02, 6.06, 16.83], [-2.02, 4.04, 18.42], [-4.04, 6.06, 19.25], [-2.02, 4.04, 21.35], [-4.05, 6.07, 22.14], [-4.0, 4.0, 23.78], [-2.02, 6.06, 23.68], [-1.92, 4.01, 25.24], [-3.82, 5.89, 26.26], [-2.02, 8.08, 7.37], [-4.03, 10.09, 8.27], [-4.03, 8.07, 9.88], [-2.02, 10.09, 9.88], [-2.02, 8.08, 11.49], [-4.04, 10.1, 12.31], [-2.02, 8.08, 14.42], [-4.04, 10.1, 15.24], [-4.04, 8.08, 16.83], [-2.02, 10.1, 16.83], [-2.02, 8.08, 18.42], [-4.04, 10.1, 19.25], [-2.02, 8.08, 21.35], [-4.05, 10.09, 22.14], [-4.12, 8.07, 23.85], [-1.98, 10.14, 23.78], [-2.12, 8.1, 25.24], [-3.84, 10.33, 26.29], [-6.06, 4.04, 7.37], [0.0, 2.01, 8.27], [-4.03, 12.11, 9.88], [-6.06, 6.05, 9.88], [-6.06, 4.04, 11.49], [0.0, 2.02, 12.31], [-6.06, 4.04, 14.42], [0.0, 2.02, 15.24], [0.0, 0.0, 16.83], [-6.06, 6.06, 16.83], [-6.06, 4.04, 18.42], [0.0, 2.02, 19.25], [-6.06, 4.04, 21.35], [0.01, 2.03, 22.14], [-4.04, 12.11, 23.69], [-6.08, 6.14, 23.85], [-6.03, 4.14, 25.23], [-0.2, 1.78, 26.29], [-6.06, 8.08, 7.37], [0.0, 6.05, 8.27], [0.01, 4.03, 9.88], [2.02, 6.05, 9.88], [-6.06, 8.08, 11.49], [0.0, 6.06, 12.31], [2.02, 4.04, 14.42], [0.0, 6.06, 15.24], [0.0, 4.04, 16.83], [2.02, 6.06, 16.83], [2.02, 4.04, 18.42], [0.0, 6.06, 19.25], [2.02, 4.04, 21.35], [0.01, 6.04, 22.14], [0.08, 4.05, 23.85], [2.04, 5.98, 23.85], [-6.06, 8.07, 25.69], [-0.22, 6.23, 26.26], [2.02, 8.08, 7.37], [0.0, 10.09, 8.27], [0.01, 8.07, 9.88], [-2.02, 2.02, 9.88], [2.02, 8.08, 11.49], [0.0, 10.1, 12.31], [2.02, 8.08, 14.42], [0.0, 10.1, 15.24], [0.0, 8.08, 16.83], [-2.02, 2.02, 16.83], [2.02, 8.08, 18.42], [0.0, 10.1, 19.25], [2.02, 8.08, 21.35], [-0.0, 10.1, 22.11], [-0.04, 8.11, 23.78], [-2.06, 1.98, 23.78], [1.99, 7.97, 25.23], [-4.04, 2.02, 26.69], [-6.06, 8.07, 40.67], [-4.04, 7.06, 39.96], [-4.55, 8.58, 39.0], [-5.55, 6.56, 38.1], [-3.54, 5.55, 37.2], [-7.07, 6.05, 36.24], [-5.05, 5.04, 35.5], [-4.04, 7.06, 33.67], [-6.06, 8.07, 32.92], [-5.56, 6.56, 31.94], [0.5, 3.53, 31.05], [-5.55, 6.57, 30.1], [-5.12, 5.02, 29.19], [0.97, 2.02, 28.45], [-4.04, 12.11, 40.67], [-2.02, 11.1, 39.96], [-6.56, 4.54, 39.0], [-3.53, 10.6, 38.1], [-1.52, 9.59, 37.2], [-5.05, 10.09, 36.24], [-3.03, 9.08, 35.5], [-2.02, 11.1, 33.67], [-4.04, 12.11, 32.91], [-3.53, 10.6, 31.94], [2.52, 7.57, 31.04], [-3.53, 10.58, 30.11], [-3.01, 9.02, 29.21], [-5.01, 10.09, 28.45], [-5.05, 5.04, 40.67], [-3.03, 4.03, 39.96], [-3.54, 5.55, 39.0], [-4.54, 3.53, 38.1], [-2.53, 2.52, 37.2], [-2.02, 11.1, 36.24], [-0.0, 10.09, 35.5], [-3.03, 4.03, 33.67], [-5.05, 5.05, 32.91], [-4.55, 3.53, 31.95], [-6.56, 4.53, 31.04], [-4.55, 3.54, 30.11], [-0.0, 10.09, 29.35], [-2.03, 11.0, 28.37], [-2.02, 6.05, 40.67], [-0.0, 5.04, 39.96], [-0.51, 6.56, 39.0], [-1.52, 4.54, 38.1], [0.5, 3.53, 37.2], [-3.03, 4.03, 36.24], [-1.01, 3.03, 35.5], [-0.0, 5.04, 33.67], [-2.02, 6.05, 32.91], [-1.52, 4.54, 31.94], [-3.54, 5.55, 31.04], [-1.54, 4.55, 30.1], [-1.03, 3.09, 29.21], [-3.12, 4.06, 28.38], [-3.03, 9.08, 40.67], [-1.01, 8.07, 39.96], [-1.52, 9.59, 39.0], [-2.52, 7.57, 38.1], [-0.51, 6.56, 37.2], [-4.04, 7.06, 36.24], [-2.02, 6.05, 35.5], [-1.01, 8.07, 33.67], [-3.03, 9.08, 32.91], [-2.52, 7.57, 31.94], [-4.54, 8.58, 31.05], [-2.5, 7.56, 30.1], [-2.02, 6.05, 29.2], [-4.03, 7.02, 28.45], [-0.0, 10.09, 40.67], [2.02, 9.08, 39.96], [-2.53, 2.52, 39.0], [0.5, 8.58, 38.1], [2.52, 7.57, 37.2], [-1.01, 8.07, 36.24], [1.01, 7.06, 35.5], [2.02, 9.08, 33.67], [-0.0, 10.09, 32.91], [0.51, 8.57, 31.95], [-1.52, 9.59, 31.06], [0.51, 8.57, 30.11], [1.08, 7.09, 29.19], [-0.92, 8.05, 28.38], [-1.01, 3.03, 40.67], [-7.07, 6.05, 39.96], [0.5, 3.53, 39.0], [-0.51, 1.51, 38.1], [-6.56, 4.54, 37.2], [2.02, 9.08, 36.24], [-4.04, 12.11, 35.5], [-7.07, 6.05, 33.67], [-1.01, 3.03, 32.91], [-0.51, 1.51, 31.94], [-2.52, 2.52, 31.06], [-0.51, 1.53, 30.11], [-4.04, 12.11, 29.2], [-2.01, 1.11, 28.37], [1.01, 7.06, 40.67], [-5.05, 10.09, 39.96], [2.52, 7.57, 39.0], [1.51, 5.55, 38.1], [-4.55, 8.58, 37.2], [-0.0, 5.04, 36.24], [-6.06, 8.07, 35.5], [-5.05, 10.09, 33.67], [1.01, 7.06, 32.91], [1.52, 5.55, 31.94], [-0.5, 6.56, 31.04], [1.51, 5.54, 30.1], [-6.06, 8.07, 29.09], [-0.01, 5.08, 28.45]], "largest_force_eV_per_A": 0.058}, "notes_on_the_results": {"warnings": ["The Fermi level has reached r²SCAN's own conduction band, whose carriers hold it back, so the barriers are less sure. The edges are read just behind the relaxed atoms.", "A negative barrier's size isn't reliable, since the edges were corrected after the charge had settled, and the k-mesh misses the band's extremum. It means that there is little or no barrier, and that the other is about the gap."]}, "run_times": ["structure search with the learned potential PET-MAD and D3 (202 atoms): 304 s on 16 vCPUs (AMD EPYC).", "r²SCAN+rVV10 potentials and edges of a bulk crystal in our DFT code (6 atoms): 9 s on 16 vCPUs (Intel Xeon).", "HSE06 band edges of a bulk crystal in our DFT code (6 atoms): 19 s on 16 vCPUs (Intel Xeon).", "r²SCAN+rVV10 relaxation of a slab in our DFT code, 3 runs (90 to 202 atoms): 94 to 436 s each on 16 vCPUs (Intel Xeon).", "r²SCAN+rVV10 single point of a slab in our DFT code (202 atoms): 321 s on 60 vCPUs (AMD EPYC).", "r²SCAN+rVV10 single point of a slab in our DFT code, 2 runs (90 to 112 atoms): 93 to 122 s each on 16 vCPUs (Intel Xeon)."]}